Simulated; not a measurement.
{"series": "Adsorption of EtSH on NHx-ended nitrides, beyond DFT", "what_changes": "the nitride", "about": "These values are gathered from the members' own records, and the series may have further members that aren't given here. A pair of members is compared in the methods that have both. The methods disagree on it if two put it in opposite orders, each by more than any stated margin, and it's otherwise too close to tell if one is within that margin. Signs are counted likewise. A percentage is null where the mean size is within the margin. Agreement between methods doesn't show that they're right.", "quantities": [{"quantity": "adsorption energy, in eV", "methods_and_checks": ["Plane-wave PAW DFT, with one adsorbate in a periodic slab's cell. A learned potential proposed the poses, r²SCAN+rVV10 relaxed the best, and the other functionals took its lowest structure, which they relaxed again on metals and left as it was elsewhere, so another form may be lower in them. Each value is for the lowest structure found in which the adsorbate stays whole, counted from the clean slab and the free adsorbate, and is negative for binding. A member that reacted in every start, or in effect in its lowest structure, is missing. Reactions weren't searched for and no barrier was calculated, so a member with no remark on a lower product may be only metastable too. Members can also differ in their cell, as each one's coverage shows, and unlike surfaces in their slab's thickness and in how fully they're ended. The methods beyond DFT are single points on r²SCAN+rVV10's structures. The RPA takes the whole slab and PBEsol's orbitals, and rSE adds renormalised single excitations. A CCSD(T)-corrected value is RPA+rSE's on the slab, or failing that r²SCAN+rVV10's, plus CCSD(T)'s difference from it on a capped cluster."], "members": [{"member": "β-Si₃N₄(0001) with 6.0 NH₂ and 6.0 NH per nm²", "note": "0.7 per nm²; no bond to the surface; in r²SCAN+rVV10 its class is unchecked against measurements; in CCSD(T) its class is unchecked against measurements", "CCSD(T)-corrected": -0.37, "RPA+rSE": -0.39, "RPA": -0.3, "r²SCAN+rVV10": -0.43, "rev-vdW-DF2": -0.38, "RPBE-D3": -0.43, "HSE06-D3": -0.46, "ωB97M-V": -0.45}, {"member": "TiN(111), with a full layer of NH in the places of the next N", "note": "1.1 per nm²; no bond to the surface; in r²SCAN+rVV10 its class is unchecked against measurements; in RPA its class is unchecked against measurements", "RPA": -0.32, "r²SCAN+rVV10": -0.43, "rev-vdW-DF2": -0.37, "vdW-DF2": -0.36}], "agreement": {"margin": 0.05, "all methods": {"on_each_member's_sign": {"agree": 2, "disagree": 0}, "on_each_pair's_order": {"agree": 0, "disagree": 0, "too_close_to_tell": 1}}, "r²SCAN+rVV10 against RPA": {"on_each_member's_sign": {"agree": 2, "disagree": 0}, "on_each_pair's_order": {"agree": 0, "disagree": 0, "too_close_to_tell": 1}, "mean_difference": -0.12, "mean_absolute_difference_as_percent_of_the_mean_size": 38.7, "mean_absolute_difference_in_changes_between_members_as_percent_of_their_mean_size": null}, "rev-vdW-DF2 against RPA": {"on_each_member's_sign": {"agree": 2, "disagree": 0}, "on_each_pair's_order": {"agree": 0, "disagree": 0, "too_close_to_tell": 1}, "mean_difference": -0.065, "mean_absolute_difference_as_percent_of_the_mean_size": 21.0, "mean_absolute_difference_in_changes_between_members_as_percent_of_their_mean_size": null}}}]}